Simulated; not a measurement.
{"reaction": "MoO2Br2 + CH3 → MoO2Br + CH3Br", "what": "Abstraction in the gas: CH3 takes Br from Mo.", "about": "One reaction of two uncharged molecules in the gas. The first is a precursor for atomic layer or chemical vapour deposition, a fragment of one or the product of its earlier exchanges, and the other a co-reactant, etchant, by-product or radical that it may meet. Such reactions run where doses overlap, and are only analogues of those on a surface. The reaction was listed by rule, so the same pair may react faster in another way, and its molecules may never have been made. Each is taken as a monomer, though some, such as BH3 and many of Al's, dimerise. Formulas show which atoms are joined, and no multiple bonds.", "method": {"program": "PySCF 2.15.1, in Gaussian basis sets with density fitting. Elements beyond Kr have scalar-relativistic core potentials, and lighter ones no relativity.", "search": "The learned potential OrbMol-v2 searched each molecule's shapes, conformers and spins. It sought the path from random guesses with the bonds half made, and by drawing the free molecules together, and followed each saddle down on both sides. Isomers of one complex are taken to interconvert freely.", "structures": "The lowest few forms of each molecule and the lowest path's saddles were relaxed in ωB97X-D3(BJ), in def2-TZVP with def2-SVP on C and H. So were that path's intermediates, and the reactants' complex and the deepest one where the potential binds them by over 34 kJ/mol, in one whole spin. That functional also gave the harmonic vibrations (by finite differences), the dipoles, the Mayer bond orders and the Hirshfeld charges, whose free atoms are spherical, spin-restricted Hartree–Fock ones.", "energies": "Single points on those structures in def2-TZVPD, with no counterpoise correction. ωB97M-V is the main method, and each molecule has the spin that is lowest in it. Open shells are unrestricted, and so is a singlet saddle, pair's complex or molecule with a partly filled d shell, where ωB97X-D3(BJ) finds that lower. Those states were tested for stability only in that functional, from which the others start. The d⁰ molecules of Cr, Ru and Os were tested too, unless a doubt says otherwise, but are taken as open shells only where all four functionals prefer that by 8 kJ/mol or more, since exact exchange favours it. Other singlet molecules are restricted and untested. r²SCAN has no exact exchange, and usually puts barriers too low. Spin–orbit coupling is left out, but for the levels of free O, OH and halogen atoms, which are from separate first-order PBE0 runs in our DFT code.", "CCSD(T)": "On restricted Hartree–Fock orbitals with a frozen core, in def2-TZVPP, plus MP2's change on going to def2-QZVPP. It isn't extrapolated to a complete basis. Transition metals' outer s and p shells, and the d shells of Ga to Br and In to I, are correlated in these valence bases with no counterpoise correction, which overbinds their saddles and complexes (by up to 26 kJ/mol, or 39%, in a few tests in MP2).", "thermal_terms": "Ideal gases at 1 bar, of rigid rotors with unscaled harmonic vibrations, each in one conformer. The entropy of modes under about 100 cm⁻¹ is damped by Grimme's formula. All the methods share these terms.", "rates": "Transition-state theory from the free reactants over each saddle, with Eckart's tunnelling. That is in series with their meeting, as hard spheres 5 Å across, and with the products' parting, by detailed balance with such a meeting (or for a single product, with its falling apart at kT/h). They're forward rates, in the limit of high pressure, with any complex in a steady state. An error of 10 kJ/mol changes one eightfold at 300 °C. The shared entropies' error can be tenfold too, and isn't in the spread."}, "known_errors": ["Against measurements on small molecules, ωB97M-V missed three of our five marks. Its reaction enthalpies are off by 7 kJ/mol on average (8%) in 27 cases with no transition metal, which passed, and by 20 (24%) in 14 with one, which missed. Its 16 rates of abstraction are off threefold on average, which passed. Its 12 other rates are off twentyfold, and their changes between like cases by 106%, which missed. The worst are its only two of transition metals: Ti(NMe2)4 with NH3 is ten million times too slow, for no known reason, and Fe(CO)4 with H2, which changes spin, 20,000 times too fast. Its 20 activation energies are off by 7 kJ/mol (42%), which missed. In that order CCSD(T), which lacks that Ti case, is off by 6%, 16%, elevenfold, eightfold and 21%. Four more cases have no calculated rate. Nearly all the rates are of silanes and germanes, and none is of Mo, W, Ru, Rh or Ir, nor of an exchange between centres, a silylation, an addition to an oxo or a transfer of O.", "In 47 random cases with a rate, most of them small, a separate search from other random starts gave one over ten times higher in 1 (2%), by 300,000 times, and over ten times lower in 2.", "DFT refines only the potential's lowest saddle for a stage, unless that fails. "], "molecules": {"MoO2Br2": {"spin": "singlet", "reacting_bonds": ["Mo–Br 2.38 Å, order 1.03"], "charges_e": ["Mo +0.83"], "dipole_D": 1.25, "symmetry_number": 2}, "CH3": {"spin": "doublet", "dipole_D": 0.0, "symmetry_number": 6}, "MoO2Br": {"spin": "doublet", "charges_e": ["Mo +0.83"], "dipole_D": 2.05, "symmetry_number": 1}, "CH3Br": {"spin": "singlet", "reacting_bonds": ["C–Br 1.93 Å, order 1.00"], "charges_e": ["C -0.10"], "dipole_D": 1.89, "symmetry_number": 3}}, "reaction_enthalpy_at_298_K_kJ_mol": {"ωB97M-V": 40.0, "PW6B95-D3(BJ)": 52.9, "PBE0-D3(BJ)": 58.6, "r²SCAN-D4": 89.0, "CCSD(T)": 59.8, "range": "49.0 kJ/mol, 82% of their mean size", "signs": "agree"}, "of_which_zero_point_kJ_mol": 15.5, "reaction_entropy_at_298_K_J_mol_K": 24.0, "ωB97M-V_reaction_free_energy_at_1_bar_kJ_mol": {"100 °C": 31.1, "200 °C": 29.1, "300 °C": 27.4, "400 °C": 25.8}, "paths": [{"whole_spin": "doublet", "tries": 264, "path": "The lowest found. A lower one may exist.", "stages": [{"saddle_between": "the reactants' complex and the products' complex, by descents in DFT", "imaginary_mode_cm-1": "543i", "enthalpy_over_the_free_reactants_at_298_K_kJ_mol": {"ωB97M-V": 44.9, "PW6B95-D3(BJ)": 28.4, "PBE0-D3(BJ)": 27.7, "r²SCAN-D4": 29.0, "CCSD(T)": 50.0, "range": "22.3 kJ/mol, 62% of their mean size", "signs": "agree"}, "of_which_zero_point_kJ_mol": 9.7, "entropy_at_298_K_J_mol_K": -127.9, "parting": ["Mo–Br 2.39 Å, order 0.98"], "forming": ["C–Br 2.43 Å, order 0.38"], "other_bonds_between_the_two": ["Mo–C 3.76 Å, order 0.14"], "charge_on_the_first_reactants_atoms_e": -0.1, "spin_on_them": 0.41, "structure_Å": "Mo 0.00 0.00 0.00; Br -1.58 1.82 0.12; Br -1.04 -1.88 -1.04; O 1.32 0.43 -0.93; O 0.47 -0.46 1.53; C 0.73 -3.55 -1.01; H 0.90 -3.60 0.07; H 1.47 -3.02 -1.61; H 0.23 -4.40 -1.47"}], "lowest_complexes_found": [{"what": "the products' complex", "enthalpy_over_the_free_reactants_at_298_K_kJ_mol": {"ωB97M-V": -32.1, "PW6B95-D3(BJ)": -17.3, "PBE0-D3(BJ)": -14.8, "r²SCAN-D4": 22.2, "range": "54.3 kJ/mol, 251% of their mean size", "signs": "differ"}, "entropy_at_298_K_J_mol_K": -123.9, "parting": ["Mo–Br 2.57 Å, order 0.52"], "forming": ["C–Br 1.94 Å, order 0.95"], "charge_on_the_first_reactants_atoms_e": -0.18, "spin_on_them": 0.98}, {"what": "the reactants' complex", "enthalpy_over_the_free_reactants_at_298_K_kJ_mol": {"ωB97M-V": -7.0, "PW6B95-D3(BJ)": -9.7, "PBE0-D3(BJ)": -8.2, "r²SCAN-D4": -6.1, "range": "3.6 kJ/mol, of values near zero", "signs": "agree"}, "entropy_at_298_K_J_mol_K": -119.8, "parting": ["Mo–Br 2.40 Å, order 1.02"], "forming": ["C–Br 3.38 Å, order 0.00"], "other_bonds_between_the_two": ["Mo–C 3.03 Å, order 0.21"], "charge_on_the_first_reactants_atoms_e": -0.05, "spin_on_them": 0.14}]}], "rates": {"°C": [100, 200, 300, 400], "log10_rate_constant_cm3_per_molecule_and_s": {"ωB97M-V": [-19.4, -18.1, -17.2, -16.5], "PW6B95-D3(BJ)": [-17.2, -16.3, -15.7, -15.2], "PBE0-D3(BJ)": [-17.2, -16.2, -15.6, -15.2], "r²SCAN-D4": [-20.8, -18.1, -16.5, -15.6], "CCSD(T)": [-20.2, -18.7, -17.6, -16.9], "range": [3.6, 2.5, 2.0, 1.7]}, "ωB97M-V_log10_chance_per_collision": [-10.2, -8.9, -8.0, -7.4], "ωB97M-V_limited_at_300_°C_by": "a saddle", "ωB97M-V_tunnelling_factor_at_the_highest_saddle": [1.2, 1.1, 1.1, 1.1]}, "run_times": ["search over shapes, conformers and spins, with the learned potential OrbMol-v2, 4 runs (4 to 5 atoms): 13 to 17 s each on 4 vCPUs (AMD EPYC).", "ωB97X-D3(BJ) relaxations and vibrations, and single points in four functionals, in PySCF (5 atoms): 280 s on 8 vCPUs (AMD EPYC).", "ωB97X-D3(BJ) relaxations and vibrations, and single points in four functionals, in PySCF, 2 runs (4 to 5 atoms): 17 to 45 s each on 4 vCPUs (AMD EPYC).", "ωB97X-D3(BJ) relaxations and vibrations, and single points in four functionals, in PySCF (4 atoms): 415 s on 16 vCPUs (AMD EPYC).", "search for a reaction's path, with the learned potential OrbMol-v2, 2 runs (9 atoms): 170 to 375 s each on 16 vCPUs (AMD EPYC).", "ωB97X-D3(BJ) saddle search and vibrations, and single points in four functionals, in PySCF (9 atoms): 1,583 s on 8 vCPUs (AMD EPYC).", "ωB97X-D3(BJ) relaxation of a complex, its vibrations, and single points in four functionals, in PySCF, 2 runs (9 atoms): 791 to 949 s each on 8 vCPUs (AMD EPYC).", "CCSD(T) in a triple-zeta basis, and MP2 in that and a quadruple-zeta one, in PySCF (9 atoms): 5,654 s on 32 vCPUs (AMD EPYC).", "CCSD(T) in a triple-zeta basis, and MP2 in that and a quadruple-zeta one, in PySCF, 2 runs (4 to 5 atoms): 795 to 796 s each on 8 vCPUs (AMD EPYC).", "CCSD(T) in a triple-zeta basis, and MP2 in that and a quadruple-zeta one, in PySCF, 2 runs (4 to 5 atoms): 11 to 26 s each on 4 vCPUs (AMD EPYC)."]}